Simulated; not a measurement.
{"reaction": "Mo((CH3)3CN)2Cl2 + CH3 → Mo((CH3)3CN)2Cl + CH3Cl", "what": "Abstraction in the gas: CH3 takes Cl from Mo.", "abbreviations": {"(CH3)3CN": "tert-butylimido, bound by N"}, "about": "One reaction of two uncharged molecules in the gas. The first is a precursor for atomic layer or chemical vapour deposition, a fragment of one or the product of its earlier exchanges, and the other a co-reactant, etchant, by-product or radical that it may meet. Such reactions run where doses overlap, and are only analogues of those on a surface. The reaction was listed by rule, so the same pair may react faster in another way, and its molecules may never have been made. Each is taken as a monomer, though some, such as BH3 and many of Al's, dimerise. Formulas show which atoms are joined, and no multiple bonds.", "method": {"program": "PySCF 2.15.1, in Gaussian basis sets with density fitting. Elements beyond Kr have scalar-relativistic core potentials, and lighter ones no relativity.", "search": "The learned potential OrbMol-v2 searched each molecule's shapes, conformers and spins. It sought the path from random guesses with the bonds half made, and by drawing the free molecules together, and followed each saddle down on both sides. Isomers of one complex are taken to interconvert freely.", "structures": "The lowest few forms of each molecule and the lowest path's saddles were relaxed in ωB97X-D3(BJ), in def2-TZVP with def2-SVP on C and H. So were that path's intermediates, and the reactants' complex and the deepest one where the potential binds them by over 34 kJ/mol, in one whole spin. That functional also gave the harmonic vibrations (by finite differences), the dipoles, the Mayer bond orders and the Hirshfeld charges, whose free atoms are spherical, spin-restricted Hartree–Fock ones.", "energies": "Single points on those structures in def2-TZVPD, with no counterpoise correction. ωB97M-V is the main method, and each molecule has the spin that is lowest in it. Open shells are unrestricted, and so is a singlet saddle, pair's complex or molecule with a partly filled d shell, where ωB97X-D3(BJ) finds that lower. Those states were tested for stability only in that functional, from which the others start. The d⁰ molecules of Cr, Ru and Os were tested too, unless a doubt says otherwise, but are taken as open shells only where all four functionals prefer that by 8 kJ/mol or more, since exact exchange favours it. Other singlet molecules are restricted and untested. r²SCAN has no exact exchange, and usually puts barriers too low. Spin–orbit coupling is left out, but for the levels of free O, OH and halogen atoms, which are from separate first-order PBE0 runs in our DFT code.", "thermal_terms": "Ideal gases at 1 bar, of rigid rotors with unscaled harmonic vibrations, each in one conformer. The entropy of modes under about 100 cm⁻¹ is damped by Grimme's formula. All the methods share these terms.", "rates": "Transition-state theory from the free reactants over each saddle, with Eckart's tunnelling. That is in series with their meeting, as hard spheres 5 Å across, and with the products' parting, by detailed balance with such a meeting (or for a single product, with its falling apart at kT/h). They're forward rates, in the limit of high pressure, with any complex in a steady state. An error of 10 kJ/mol changes one eightfold at 300 °C. The shared entropies' error can be tenfold too, and isn't in the spread."}, "known_errors": ["Against measurements on small molecules, ωB97M-V missed three of our five marks. Its reaction enthalpies are off by 7 kJ/mol on average (8%) in 27 cases with no transition metal, which passed, and by 20 (24%) in 14 with one, which missed. Its 16 rates of abstraction are off threefold on average, which passed. Its 12 other rates are off twentyfold, and their changes between like cases by 106%, which missed. The worst are its only two of transition metals: Ti(NMe2)4 with NH3 is ten million times too slow, for no known reason, and Fe(CO)4 with H2, which changes spin, 20,000 times too fast. Its 20 activation energies are off by 7 kJ/mol (42%), which missed. In that order CCSD(T), which lacks that Ti case, is off by 6%, 16%, elevenfold, eightfold and 21%. Four more cases have no calculated rate. Nearly all the rates are of silanes and germanes, and none is of Mo, W, Ru, Rh or Ir, nor of an exchange between centres, a silylation, an addition to an oxo or a transfer of O.", "In 47 random cases with a rate, most of them small, a separate search from other random starts gave one over ten times higher in 1 (2%), by 300,000 times, and over ten times lower in 2.", "DFT refines only the potential's lowest saddle for a stage, unless that fails. "], "molecules": {"Mo((CH3)3CN)2Cl2": {"spin": "singlet", "reacting_bonds": ["Mo–Cl 2.29 Å, order 0.93"], "charges_e": ["Mo +0.70"], "dipole_D": 4.98, "symmetry_number": 2}, "CH3": {"spin": "doublet", "dipole_D": 0.0, "symmetry_number": 6}, "Mo((CH3)3CN)2Cl": {"spin": "doublet", "charges_e": ["Mo +0.64"], "dipole_D": 3.97, "symmetry_number": 1}, "CH3Cl": {"spin": "singlet", "reacting_bonds": ["C–Cl 1.77 Å, order 0.97"], "charges_e": ["C -0.08"], "dipole_D": 1.95, "symmetry_number": 3}}, "reaction_enthalpy_at_298_K_kJ_mol": {"ωB97M-V": 45.7, "PW6B95-D3(BJ)": 55.3, "PBE0-D3(BJ)": 60.3, "r²SCAN-D4": 87.1, "range": "41.4 kJ/mol, 67% of their mean size", "signs": "agree"}, "of_which_zero_point_kJ_mol": 16.3, "reaction_entropy_at_298_K_J_mol_K": 21.9, "ωB97M-V_reaction_free_energy_at_1_bar_kJ_mol": {"100 °C": 37.5, "200 °C": 35.5, "300 °C": 33.9, "400 °C": 32.4}, "paths": [{"whole_spin": "doublet", "tries": 224, "path": "The lowest found. A lower one may exist.", "stages": [{"saddle_between": "the reactants' complex and the products' complex, by descents in DFT", "imaginary_mode_cm-1": "825i", "enthalpy_over_the_free_reactants_at_298_K_kJ_mol": {"ωB97M-V": 87.3, "PW6B95-D3(BJ)": 72.1, "PBE0-D3(BJ)": 71.7, "r²SCAN-D4": 72.7, "range": "15.6 kJ/mol, 21% of their mean size", "signs": "agree"}, "of_which_zero_point_kJ_mol": 11.2, "entropy_at_298_K_J_mol_K": -128.3, "parting": ["Mo–Cl 2.30 Å, order 0.85"], "forming": ["C–Cl 2.15 Å, order 0.47"], "other_bonds_between_the_two": ["Mo–C 3.54 Å, order 0.16"], "charge_on_the_first_reactants_atoms_e": -0.07, "spin_on_them": 0.54, "structure_Å": "Mo 0.00 0.00 0.00; C 2.05 2.04 2.46; H 2.36 1.09 2.91; H 2.56 2.15 1.50; H 2.37 2.86 3.13; C 0.53 2.07 2.27; C 0.09 3.37 1.59; H -1.00 3.38 1.43; H 0.59 3.49 0.62; H 0.35 4.24 2.22; C -0.19 1.89 3.62; H -1.28 1.88 3.47; H 0.06 2.72 4.30; H 0.11 0.95 4.09; N 0.17 0.95 1.42; C 2.47 2.32 -1.71; H 2.97 2.98 -2.43; H 2.21 2.90 -0.82; H 3.17 1.52 -1.42; C 1.21 1.70 -2.34; C 1.57 0.90 -3.60; H 0.67 0.45 -4.04; H 2.28 0.09 -3.34; H 2.04 1.55 -4.35; C 0.18 2.80 -2.68; H 0.60 3.51 -3.41; H -0.10 3.35 -1.77; H -0.72 2.35 -3.12; N 0.60 0.79 -1.40; Cl -2.25 -0.36 -0.32; Cl 1.16 -1.98 0.28; C -3.14 1.58 -0.46; H -3.03 1.95 0.56; H -2.49 2.06 -1.20; H -4.16 1.39 -0.79"}], "lowest_complexes_found": [{"what": "the reactants' complex", "enthalpy_over_the_free_reactants_at_298_K_kJ_mol": {"ωB97M-V": -5.7, "PW6B95-D3(BJ)": -8.8, "PBE0-D3(BJ)": -6.6, "r²SCAN-D4": -5.0, "range": "3.8 kJ/mol, of values near zero", "signs": "agree"}, "entropy_at_298_K_J_mol_K": -124.1, "parting": ["Mo–Cl 2.31 Å, order 0.94"], "forming": ["C–Cl 3.24 Å, order 0.00"], "other_bonds_between_the_two": ["Mo–C 2.93 Å, order 0.27"], "charge_on_the_first_reactants_atoms_e": -0.05, "spin_on_them": 0.15}, {"what": "the products' complex", "enthalpy_over_the_free_reactants_at_298_K_kJ_mol": {"ωB97M-V": 1.5, "PW6B95-D3(BJ)": 14.3, "PBE0-D3(BJ)": 17.0, "r²SCAN-D4": 44.4, "range": "42.9 kJ/mol, 222% of their mean size", "signs": "too near zero to tell"}, "entropy_at_298_K_J_mol_K": -118.2, "parting": ["Mo–Cl 2.59 Å, order 0.35"], "forming": ["C–Cl 1.79 Å, order 0.89"], "charge_on_the_first_reactants_atoms_e": -0.15, "spin_on_them": 0.98}]}], "rates": {"°C": [100, 200, 300, 400], "log10_rate_constant_cm3_per_molecule_and_s": {"ωB97M-V": [-25.2, -22.6, -20.9, -19.7], "PW6B95-D3(BJ)": [-23.1, -21.0, -19.6, -18.5], "PBE0-D3(BJ)": [-23.1, -20.9, -19.5, -18.5], "r²SCAN-D4": [-23.4, -21.2, -19.7, -18.6], "range": [2.1, 1.7, 1.4, 1.2]}, "ωB97M-V_log10_chance_per_collision": [-16.0, -13.5, -11.8, -10.6], "ωB97M-V_limited_at_300_°C_by": "a saddle", "ωB97M-V_tunnelling_factor_at_the_highest_saddle": [1.6, 1.3, 1.2, 1.2]}, "run_times": ["search over shapes, conformers and spins, with the learned potential OrbMol-v2, 2 runs (30 to 31 atoms): 95 to 149 s each on 16 vCPUs (AMD EPYC, Intel Xeon).", "ωB97X-D3(BJ) relaxations and vibrations, and single points in four functionals, in PySCF, 2 runs (30 to 31 atoms): 3,933 to 6,544 s each on 16 vCPUs (AMD EPYC, Intel Xeon).", "search over shapes, conformers and spins, with the learned potential OrbMol-v2, 2 runs (4 to 5 atoms): 13 to 14 s each on 4 vCPUs (AMD EPYC).", "ωB97X-D3(BJ) relaxations and vibrations, and single points in four functionals, in PySCF, 2 runs (4 to 5 atoms): 17 to 38 s each on 4 vCPUs (AMD EPYC).", "search for a reaction's path, with the learned potential OrbMol-v2, 2 runs (35 atoms): 1,169 to 3,103 s each on 16 vCPUs (AMD EPYC, Intel Xeon).", "ωB97X-D3(BJ) saddle search and vibrations, and single points in four functionals, in PySCF (35 atoms): 30,287 s on 16 vCPUs (AMD EPYC).", "ωB97X-D3(BJ) relaxation of a complex, its vibrations, and single points in four functionals, in PySCF, 2 runs (35 atoms): 11,333 to 19,506 s each on 16 vCPUs (AMD EPYC, Intel Xeon)."]}